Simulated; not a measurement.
{"formula": "LaAu4GaAl8", "space_group": "I4/mmm", "property": "Bader charges", "method": {"name": "r²SCAN, with Bader's analysis of the density", "program": "our DFT code", "known_error": "In our tests on over 100 crystals, our DFT code's and VASP's mean charges of an element differed by 0.01 e in the median, and by about 0.3 e at most, in perchlorates, where our DFT code's match a calculation with all the electrons."}, "notes": ["Sites are numbered by element in the order of the structure's list, and are given only where an element's atoms differ by 0.05 e or more.", "A Bader charge is not an oxidation state: in a salt it's usually smaller, and in an alloy it also counts how the atoms share the space.", "Our own script averages the atoms' charges, and gives any maximum of the density on a bond between two like atoms of a non-metal or metalloid to those atoms.", "Electrons between the atoms, as in an electride, count as an atom's unless the density has a maximum there.", "The values leave out spin–orbit coupling."], "values": {"mean_charges_e": {"La": 1.54, "Au": -3.46, "Ga": -1.59, "Al": 1.74}, "charges_of_unlike_sites_e": {"Au1": -3.71, "Au2": -3.78, "Au3": -2.69, "Au4": -3.7, "Al1": 1.61, "Al2": 1.86}, "mean_basin_volumes_Å3": {"La": 22.3, "Au": 36.9, "Ga": 26.0, "Al": 8.6}}, "structure": {"cell": {"a": 6.071, "c": 28.763}, "sites": [["La", "4d", 0, 0.5, 0.25], ["Au", "2a", 0, 0, 0], ["Au", "2b", 0, 0, 0.5], ["Au", "4e", 0, 0, 0.2044], ["Au", "8g", 0, 0.5, 0.1032], ["Ga", "4e", 0, 0, 0.2931], ["Al", "16m", 0.2509, 0.2509, 0.3458], ["Al", "16m", 0.2496, 0.2496, 0.4483]], "relaxed_in": "r²SCAN", "starting_structure": "a guess, made by putting other elements into another crystal's structure, and relaxing or resizing it with learned potentials"}, "ground_state": {"method": "r²SCAN", "program": "our DFT code", "energy_above_hull_meV_per_atom": 0, "magnetic_order": "none"}, "run_times": {"this_property": ["Our DFT code, r²SCAN single point with Bader charges (28 atoms, 243 k-points): 27 s on 16 vCPUs (AMD EPYC)."]}}